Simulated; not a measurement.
{"film": "amorphous Ga₂O₃", "defect": "one H in an oxygen vacancy", "series": "Single H atoms in oxygen vacancies in amorphous Ga₂O₃, from site to site", "method": "Plane-wave PAW DFT in our DFT code, at the one k-point (¼, ¼, ¼) and at the film's own fixed lattice. r²SCAN found the structures, with the middle of a smooth cutoff at 330 eV in the searches and then at 540 eV. HSE06, DD-PBE0 and HISS are single points at those structures, at 510 eV. DD-PBE0 has 1/ε∞ = 0.307 of exact exchange, by the film's calculated ε∞, and HISS is a double range-separated hybrid. An even number of electrons was relaxed without spin, and then tested for a lower magnetic state in r²SCAN, but in the hybrids only at saddles with a narrow gap. \"HSE06, relaxed\" is no single point, but has each structure converged again in HSE06. At each charge DFT relaxed starting structures about the site, and for a full shell that stayed there a learned potential proposed more. The lowest form at the site was taken, which needn't be the lowest in the cell. Where hops were searched, it then settled, step by step, into any lower minimum that it reaches with its electrons kept, either over less than 0.2 eV or, if that minimum is no hop away, by a way no higher than its lowest hop. Values are for the settled form unless they say otherwise. Only forms with the H on metal were searched, and a hydroxyl beside trapped electrons may lie lower. Further electrons count as the defect's if a metal within 4.2 Å of the H has a good share of them, so their trap may be a new bond beside it. Some starts at −1 moved metals or an O by 1 to 3 Å to make room for one, and how fast such a form arises is unknown. The learned potential followed up only the first round of those starts, and only where that gave a new or lower form. A hop moves an O or H by over 1.5 Å to another site, or changes what an H is bonded to. It keeps any trapped electrons at every minimum and saddle on its way, and in r²SCAN has a barrier back of at least 0.15 eV. Its barrier is r²SCAN's highest saddle over the start, with no zero-point energy or correction for images. Where it has several, those within 0.1 eV of that one were tested too, and some lower ones, as where its prefactor is large. Its rate adds the waiting time over any of them that lengthens the wait by a quarter or more in some method. An untested one may still be the slowest. A rate is along that one way, and counts no time in any minimum but the start. A hop's end may fall further. A single hop may be undone, so these aren't the activation energies of diffusion. Climbing-image nudged elastic bands (NEBs) ran towards the likeliest neighbouring minima. A saddle was sought at each hump, and any that converged was relaxed down both sides, until saddles, or NEBs with no hump, joined the two ends, or a few rounds had run. The lowest hops found are given, with each sort of end in turn. Rates are from harmonic transition-state theory with quantum modes and no thermal expansion, times Skodje and Truhlar's tunnelling factor for a parabolic barrier. A prefactor is one saddle's rate divided by exp(−barrier/kT), so it includes the zero-point energy, which the barrier leaves out. Every method's rate has r²SCAN's prefactor, in which any other mode within 15 cm⁻¹ of zero counts as 15. The modes are the whole cell's, at the lower cutoff. Structures and charges are r²SCAN's. In, Ga and Zn count as bonded to O within 2.65, 2.35 and 2.5 Å, and to H within 2.45, 2.2 and 2.25. A bond to O is broken or made if it passes that by 0.15 Å on both sides. Coordinates are in Å from the O, the vacant site, the H or the middle of two H.", "film's_making": "The film is modelled by 8 cubic, periodic and stoichiometric cells of 180 atoms, with no surface and no hydrogen of their own. A learned potential cooled each from a melt, at 10 K/ps from 1,900 to 700 K, at no pressure. r²SCAN relaxed the cells to zero pressure, though a cube keeps a shear stress of about 1 GPa, and aged them: it put a vacancy (neutral, and +2) or a proton at each O, or a hydride beside each metal atom, relaxed, undid that and relaxed again, and kept any form that was over 0.04 eV lower with no O–O or metal–metal bond. A wider search can still find lower ones. A sputtered or ALD film isn't made so, and its structure may differ.", "known_errors": "At 34 sites r²SCAN's search was repeated with twice the effort and another seed. Of their 50 lowest barriers, 37 stayed within 0.05 eV. The rest moved by a median of 24%, and three several-fold, mostly as the defect began in another form. At the full cutoff and with opposite finite differences, 12 hops' r²SCAN prefactors moved by 0.08 of a decade (root mean square; 20%), but the harmonic approximation itself wasn't tested. Converged again in cells eight times as large, in r²SCAN at the lower cutoff, 61 barriers moved by 0.10 eV (root mean square; 12% of their mean), and most where the defect rearranges the film widely. Nine more had saddles whose filled level lay over r²SCAN's conduction edge or within 0.3 eV of it, and at least four of those ionised. Even with their electrons kept at the defect, the nine fell by 25% on average (17% in HSE06 at those structures), and two by over 75%. At the same structures, 31 r²SCAN barriers differed in VASP by 0.05 eV (root mean square; 6%). Against the RPA at the same structures, 36 barriers of defects with H were on average 12% lower in r²SCAN, and 7 to 8% in HSE06 and DD-PBE0, while HISS's scattered by 12%. For 24 of bare vacancies, the root mean square difference was 5% in HSE06 and DD-PBE0, 10% in r²SCAN and 14% in HISS.", "lab_check": "We found no measured barrier or rate that is known to be this defect's, so these values are unchecked. Models of films' anneals and transistors' drift that were built on like calculations have missed their tests against measurements.", "cell": {"atoms": "Ga72 O108", "side_Å": 12.82, "film's_density_g/cm³": 5.26}, "site": "cell 4, site 179 (Ga3), an O that was chosen at random, apart from its cell's others", "charges": [{"charge": "+1", "start": {"vacant_O_site_in_the_perfect_film": {"its_metals_(and_how_many_O_each_has)": "Ga at 1.84 Å (4 O), Ga at 1.91 Å (4 O), Ga at 1.92 Å (5 O)", "Bader_charge_e": -1.32, "electron's_potential_energy_over_the_mean_at_O_eV": -0.23}, "hydrogen_is": "H on metal", "hydrogen": [{"nearest_O_Å": 2.812, "its_metals": "Ga at 1.54 Å (3 O)", "Bader_charge_e": -0.37}]}, "search": "36 relaxations at neighbouring places, 25 NEBs and 25 saddles", "hops": [{"hop": "from H on metal to a hydroxyl", "saddles_on_the_way": 1, "H_moves_Å": [2.53], "film's_change": {"furthest_move": "Ga by 0.47 Å", "bonds_broken": "1 Ga–O"}, "saddle": {"its_unstable_mode_moves_most": "H", "hydrogen": [{"nearest_O_Å": 1.338, "next_O_Å": 2.55, "between_those_O_Å": 2.69, "nearest_O's_metals": "Ga at 1.89 Å (4 O), Ga at 1.98 Å (5 O), Ga at 2.11 Å (6 O)", "its_metals": "Ga at 1.84 Å (3 O)", "Bader_charge_e": 0.19}], "atoms_within_3.5_Å_of_the_moving_H_xyz": "H 0.00 0.00 0.00; O -0.46 0.57 -1.12; Ga -0.24 -0.90 1.59; Ga -1.17 2.17 -0.18; O -2.21 0.90 0.89; O -1.41 -2.07 0.63; O 2.43 0.86 -0.83; Ga -0.57 -0.59 -2.60; Ga 1.08 1.65 -2.10; O -0.48 2.63 1.54; Ga 2.94 -0.95 -0.70; O 1.22 -0.08 -2.95; O 0.35 3.03 -1.09; O -1.24 0.02 3.18; O 2.00 -2.43 -1.37; O -1.01 -2.33 -2.30"}, "end": {"hydrogen_is": "a hydroxyl", "hydrogen": [{"nearest_O_Å": 0.983, "next_O_Å": 2.06, "between_those_O_Å": 3.01, "nearest_O's_metals": "Ga at 1.88 Å (4 O), Ga at 2.06 Å (5 O)", "Bader_charge_e": 0.62}], "trapped_electrons": {"of_the_highest_filled_level": "Ga with 3 O has 46% (and gains 1.10 e)"}}, "end_over_the_start_eV": {"r²SCAN": 1.0, "HSE06": 0.94, "DD-PBE0": 0.98, "HISS": 1.07, "HSE06, relaxed": 0.92}, "barrier_eV": {"r²SCAN": 1.54, "HSE06": 1.63, "DD-PBE0": 1.73, "HISS": 1.91, "HSE06, relaxed": 1.59}, "barrier's_range_across_methods": {"eV": 0.37, "percent_of_their_mean": 22}, "notes": ["It has no rates, as the start or the saddle has another imaginary mode, or the saddle none."]}, {"hop": "from H on metal to a hydroxyl", "saddles_on_the_way": 2, "at_the_highest": "a rearrangement on the way", "H_moves_Å": [2.45], "film's_change": {"furthest_move": "O by 1.20 Å", "move_over_0.5_Å": "2 O and 2 Ga", "bonds_broken": "4 Ga–O", "bonds_made": "2 Ga–O"}, "saddle": {"its_unstable_mode_moves_most": "Ga", "hydrogen": [{"nearest_O_Å": 0.975, "next_O_Å": 2.36, "between_those_O_Å": 3.11, "nearest_O's_metals": "Ga at 1.88 Å (4 O), Ga at 1.97 Å (4 O)", "Bader_charge_e": 0.6}], "moving_O's_metals": "Ga at 1.86 Å (4 O), Ga at 1.88 Å (4 O), Ga at 2.31 Å (5 O)", "atoms_within_3.5_Å_of_the_moving_O_xyz": "O 0.00 0.00 0.00; Ga -0.30 0.07 1.84; Ga -0.27 1.54 -1.04; Ga 1.96 -1.13 -0.42; Ga -2.28 -0.43 -0.55; O -2.12 1.40 -0.90; O 0.79 -2.25 -1.31; O 2.65 0.50 -0.91; O 2.04 -1.45 1.44; O 0.97 2.69 -0.42; O -1.66 1.30 2.01; O -1.86 -2.25 -0.29; O -0.95 -1.56 2.34; O 0.82 0.43 3.23; O -0.39 1.67 -2.91; Ga 2.68 2.08 0.14", "imaginary_wavenumber_cm⁻¹": 108}, "end": {"hydrogen_is": "a hydroxyl", "hydrogen": [{"nearest_O_Å": 0.974, "next_O_Å": 1.94, "between_those_O_Å": 2.77, "nearest_O's_metals": "Ga at 1.87 Å (5 O), Ga at 2.02 Å (4 O)", "Bader_charge_e": 0.6}], "trapped_electrons": {"of_the_highest_filled_level": "Ga with 3 O has 31% (and gains 0.83 e), Ga with 4 O has 16% (and gains 0.34 e)", "closest_of_those_metals": "Ga–Ga at 2.52 Å, against 3.17 in the perfect film"}}, "end_over_the_start_eV": {"r²SCAN": 0.96, "HSE06": 0.87, "DD-PBE0": 0.88, "HISS": 0.86, "HSE06, relaxed": 0.86}, "barrier_eV": {"r²SCAN": 1.59, "HSE06": 1.56, "DD-PBE0": 1.61, "HISS": 1.67, "HSE06, relaxed": 1.53}, "barrier's_range_across_methods": {"eV": 0.13, "percent_of_their_mean": 8}, "zero-point_change_eV": 0.08, "other_saddles_that_slow_it": [{"over_r²SCAN's_highest_eV": {"r²SCAN": -0.04, "HSE06": 0.0, "DD-PBE0": -0.01, "HISS": -0.01}, "imaginary_wavenumber_cm⁻¹": 1011, "zero-point_change_eV": -0.06, "prefactor_THz": {"100 °C": 100.0, "250 °C": 67.0, "400 °C": 55.0}}], "rates": {"100 °C": {"prefactor_THz": 5.9, "log10_of_the_rate_per_second": {"r²SCAN": -8.7, "HSE06": -8.3, "DD-PBE0": -9.0, "HISS": -9.8, "HSE06, relaxed": -8.0}, "range_in_decades": 1.8, "H's_rate_over_D's": 0.4}, "250 °C": {"prefactor_THz": 16.0, "log10_of_the_rate_per_second": {"r²SCAN": -2.2, "HSE06": -1.9, "DD-PBE0": -2.4, "HISS": -2.9, "HSE06, relaxed": -1.7}, "range_in_decades": 1.3, "H's_rate_over_D's": 0.6}, "400 °C": {"prefactor_THz": 27.0, "log10_of_the_rate_per_second": {"r²SCAN": 1.4, "HSE06": 1.6, "DD-PBE0": 1.2, "HISS": 0.8, "HSE06, relaxed": 1.8}, "range_in_decades": 1.0, "H's_rate_over_D's": 0.8}}, "notes": ["Its rates, and H's over D's (in r²SCAN), count the other saddle given too, while the barrier and the prefactor beside them are those of r²SCAN's highest alone. A height over it is from single points at both saddles, as the search left them, with spin tested only at a narrow gap. Relaxed HSE06 takes HSE06's."]}, {"hop": "H moves among the metals", "saddles_on_the_way": 1, "H_moves_Å": [2.51], "film's_change": {"furthest_move": "O by 1.97 Å", "move_over_0.5_Å": "6 O and 6 Ga", "bonds_broken": "7 Ga–O", "bonds_made": "5 Ga–O"}, "saddle": {"its_unstable_mode_moves_most": "H", "hydrogen": [{"nearest_O_Å": 2.369, "its_metals": "Ga at 1.74 Å (5 O), Ga at 2.12 Å (4 O)", "Bader_charge_e": -0.46}], "atoms_within_3.5_Å_of_the_moving_H_xyz": "H 0.00 0.00 0.00; Ga -1.06 -1.28 -0.53; Ga -0.86 0.89 1.72; O -1.93 -0.47 1.29; O -1.06 -0.29 -2.37; O 0.35 -0.45 2.58; O 2.23 -0.45 -1.60; O 0.12 -2.49 -1.65; O -0.89 -2.81 0.77; Ga -0.50 1.39 -2.72; Ga 1.89 -2.26 -1.00; O -0.46 2.73 -1.49; Ga -0.50 -2.10 2.42; O -1.82 2.52 0.93; O 2.06 -2.40 0.82; Ga 3.13 0.98 -0.80; O -2.99 -1.50 -0.77", "imaginary_wavenumber_cm⁻¹": 191}, "end": {"hydrogen_is": "H on metal", "hydrogen": [{"nearest_O_Å": 2.6, "its_metals": "Ga at 1.72 Å (4 O), Ga at 1.92 Å (4 O)", "Bader_charge_e": -0.45}]}, "end_over_the_start_eV": {"r²SCAN": 0.93, "HSE06": 0.88, "DD-PBE0": 0.82, "HISS": 0.67, "HSE06, relaxed": 0.87}, "barrier_eV": {"r²SCAN": 2.52, "HSE06": 2.6, "DD-PBE0": 2.67, "HISS": 2.86, "HSE06, relaxed": 2.6}, "barrier's_range_across_methods": {"eV": 0.33, "percent_of_their_mean": 13}, "zero-point_change_eV": -0.1, "rates": {"100 °C": {"prefactor_THz": 30000.0, "log10_of_the_rate_per_second": {"r²SCAN": -17.6, "HSE06": -18.7, "DD-PBE0": -19.6, "HISS": -22.1, "HSE06, relaxed": -18.7}, "range_in_decades": 4.5, "H's_rate_over_D's": 1.5}, "250 °C": {"prefactor_THz": 19000.0, "log10_of_the_rate_per_second": {"r²SCAN": -8.0, "HSE06": -8.8, "DD-PBE0": -9.4, "HISS": -11.2, "HSE06, relaxed": -8.8}, "range_in_decades": 3.2, "H's_rate_over_D's": 1.3}, "400 °C": {"prefactor_THz": 15000.0, "log10_of_the_rate_per_second": {"r²SCAN": -2.7, "HSE06": -3.3, "DD-PBE0": -3.8, "HISS": -5.2, "HSE06, relaxed": -3.3}, "range_in_decades": 2.5, "H's_rate_over_D's": 1.2}}, "notes": ["Its prefactor is unusually large, as the modes are much softer at the saddle. The harmonic rate may be too high."]}]}], "note_on_the_runs": "A run of rough relaxations has up to four, with the time of all and the steps of the longest.", "run_times": ["rough r²SCAN relaxations of a search, in our DFT code, 9 runs (180 atoms): 265 to 631 s each on 8 vCPUs (AMD EPYC).", "rough r²SCAN bands, with their saddles and descents, in our DFT code, 25 runs (180 atoms): 166 to 1,939 s each on 8 vCPUs (AMD EPYC).", "r²SCAN saddle search and single point, in our DFT code, 3 runs (180 atoms): 336 to 343 s each on 8 vCPUs (AMD EPYC).", "single points in HSE06, DD-PBE0, HISS, with the search for lower states, in our DFT code, 6 runs (180 atoms): 38 to 126 s each on one H200.", "HSE06 saddle search and single point, in our DFT code, 3 runs (180 atoms): 32 to 49 s each on one H200.", "r²SCAN relaxation and single point, in our DFT code, 3 runs (180 atoms): 240 to 274 s each on 8 vCPUs (AMD EPYC).", "HSE06 relaxation and single point, in our DFT code, 3 runs (180 atoms): 23 to 27 s each on one H200.", "the whole cell's rough r²SCAN force constants, by finite differences, in our DFT code, 4 runs (180 atoms): 183 to 215 s each on one H200.", "the whole cell's rough r²SCAN force constants, by finite differences, in our DFT code (180 atoms): 198 s on one H100.", "single points in r²SCAN, HSE06, DD-PBE0, HISS, with the search for lower states, in our DFT code, 3 runs (180 atoms): 42 to 105 s each on one H100."]}